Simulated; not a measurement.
{"material": "I4/mmm Ba₂SnO₄(001) on P6₃/mmc MoSe₂(0001)", "family": "junctions of semiconductors and insulators", "design": {"substrate": "MoSe2", "film": "Ba2SnO4", "fit": 1}, "method": "One abrupt interface between two stoichiometric slabs in vacuum, at 0 K, with the film strained to the substrate. Indices are on the axes of each space group's standard setting. Each crystal was relaxed beforehand in r²SCAN+rVV10 in VASP. The learned potential PET-MAD ranked its faces and endings, and with D3 chose the arrangement, and but for magnetic metals and some other magnets set the film's thinning and inner displacements and each slab's far face, which DFT holds as they are. r²SCAN+rVV10 in our DFT code (PAW, 480 eV, dipole correction) relaxed up to 6 Å on each side of the interface, and the same atoms of each slab alone, for up to three pairs of endings. The values are those of the pair with the highest work of separation less the cost of its two cuts, which is the potential's less what the bare slabs gain in DFT. Band edges are those of the unstrained bulk crystals in HSE06, plus any spin–orbit shift from r²SCAN in VASP, lined up by the atoms' potentials in each slab's middle, and followed to the interface along any field there.", "check_against_measurements": {"summary": "The valence offsets were compared with published measurements on 103 pairs, whatever face was measured, and the conduction offsets on 40, many of them derived from measured gaps. They were 0.91 and 0.93 eV off (root mean square). Half of the valence offsets were within 0.38 eV, but 19 missed by over 1 eV, and the worst by 3.9 eV. Sorted afterwards, those with a face that is said to be made neutral by a partly filled plane, or with a warning of a field, did no better than predicting no change, and those with a gap of over 6 eV were about 1.2 eV off. The work and the dipole are unchecked. About a fifth of the library was added after this comparison: most of its magnets, ordered alloys and semimetals, every crystal of over 24 atoms, and those with Pr, Nd or a noble gas.", "properties": {"valence offset": {"bar": "missed, with a mean error in a change of 0.92 eV, against a bar of 0.35 and 1.76 for predicting no change", "least_change_taken_as_resolved": "0.95 eV"}, "conduction offset": {"bar": "missed, with a mean error in a change of 0.70 eV, against a bar of 0.35 and 1.42 for predicting no change", "least_change_taken_as_resolved": "0.95 eV"}}}, "known_limit": "Our DFT code often warns that a k-mesh, which is shifted off Γ, lacks the crystal's symmetry. For 107 bulk crystals with that warning, the HSE06 gaps were within 0.1 eV of VASP's. Its effect on the slabs is untested.", "warnings": ["Nothing tests how far the two crystals would react in time, or whether this interface could be grown. Other faces, endings or oxygen contents can give very different values."], "substrate": {"formula": "MoSe2", "space_group": "P6_3/mmc", "lattice_lengths_A": [3.31, 3.31, 13.126], "face": "(0001)", "cells_in_the_ending": 1, "outer_planes_before_relaxing": "Se, Mo at 1.7 Å", "on_the_relaxed_bare_face": "each element's outermost atom lies at a depth of 0.0 Å for Se and 1.7 Å for Mo", "hse06_gap_eV": 1.4, "r2scan_rvv10_gap_without_spin_orbit_coupling_eV": 1.0, "spin_orbit_coupling_included": true, "bare_ionisation_energy_eV": 5.4, "bare_electron_affinity_eV": 4.0}, "film": {"formula": "Ba2SnO4", "space_group": "I4/mmm", "lattice_lengths_A": [4.144, 4.144, 13.277], "face": "(001)", "cells_in_the_ending": 1, "outer_planes_before_relaxing": "BaO, SnO₂ at 2.1 Å", "on_the_relaxed_bare_face": "each element's outermost atom lies at a depth of 0.0 Å for O, 0.1 Å for Ba and 2.0 Å for Sn", "note": "The lattice lengths are the unstrained crystal's, and the bare levels the strained film's.", "hse06_gap_eV": 4.42, "r2scan_rvv10_gap_without_spin_orbit_coupling_eV": 3.47, "spin_orbit_coupling_included": true, "bare_ionisation_energy_eV": 4.84, "bare_electron_affinity_eV": 0.42}, "fit": "5 cells of Ba₂SnO₄(001) on 9 of MoSe₂(0001), with [1-10] along [1-100], in 85.4 Å² and 213 atoms; the film is strained by +1.7% and −2.2% in the plane and +0.4% along its normal", "values": {"valence_offset_eV": -0.08, "conduction_offset_eV": 2.94, "work_of_separation_J_per_m2": 0.42, "shortest_distance_across_A": 3.43, "interface_dipole_eV": -0.64, "alignment": "between types I and II, as the two valence edges are nearly level"}, "standard_errors": {}, "definitions": {"valence_offset_eV": "The film's valence edge less the substrate's.", "conduction_offset_eV": "The film's conduction edge less the substrate's.", "work_of_separation_J_per_m2": "The energy to part the interface into two relaxed slabs, with the film still strained.", "shortest_distance_across_A": "The shortest distance between an atom of the substrate and one of the film.", "interface_dipole_eV": "How far joining raises the film's levels against the substrate's, from where a common vacuum level puts them."}, "search": ["the learned potential PET-MAD, with D3's dispersion, relaxed 32 placings, and has a work of separation of 0.50 J/m² for this one", "MoSe₂ ends, before relaxing and in one cell of its face, in Se, Mo at 1.7 Å", "Ba₂SnO₄ ends, before relaxing and in one cell of its face, in BaO, SnO₂ at 2.1 Å"], "other_endings": [], "bonding": "shortest distance across 3.43 Å (O–Se, the film's atom first); contacts within 1.17 times their covalent radii and 0.7 Å of both atoms' shortest: Ba–Se 12.9 per nm² at 3.54–3.89 Å", "structure": {"cell_A": [[0.0, 5.733, 0.0], [-14.895, -2.867, 0.0], [0.0, 0.0, 57.6]], "symbols": "Se Mo Se Se Mo Se Se Mo Se Se Mo Se Se Mo Se Se Mo Se Se Mo Se Se Mo Se Se Mo Se Se Mo Se Se Mo Se Se Mo Se Se Mo Se Se Mo Se Se Mo Se Se Mo Se Se Mo Se Se Mo Se Se Mo Se Se Mo Se Se Mo Se Se Mo Se Se Mo Se Se Mo Se Se Mo Se Se Mo Se Se Mo Se Se Mo Se Se Mo Se Se Mo Se Se Mo Se Se Mo Se Se Mo Se Se Mo Se Se Mo Se Se Mo Se O Ba Sn O O Ba O O Ba Sn O O Ba O O Ba Sn O O Ba O O Ba Sn O O Ba O O Ba Sn O O Ba O O Ba Sn O O Ba O O Ba Sn O O Ba O O Ba Sn O O Ba O O Ba Sn O O Ba O O Ba Sn O O Ba O O Ba Sn O O Ba O O Ba Sn O O Ba O O Ba Sn O O Ba O O Ba Sn O O Ba O O Ba Sn O O Ba O", "substrate_atoms": 108, "positions_from_the_learned_potential_A": [[-11.58, 0.96, 7.01], [-13.24, 1.91, 8.67], [-11.58, 0.95, 10.32], [-13.24, 1.91, 13.6], [-11.58, 0.96, 15.26], [-13.24, 1.91, 16.92], [-11.58, 0.96, 20.16], [-13.24, 1.91, 21.82], [-11.58, 0.96, 23.48], [-13.24, 1.92, 26.69], [-11.59, 0.96, 28.34], [-13.24, 1.91, 29.99], [-8.27, 0.96, 7.01], [-9.93, 1.91, 8.67], [-8.27, 0.95, 10.32], [-9.93, 1.91, 13.6], [-8.27, 0.96, 15.26], [-9.93, 1.91, 16.92], [-8.27, 0.96, 20.16], [-9.93, 1.91, 21.82], [-8.27, 0.96, 23.48], [-9.93, 1.91, 26.69], [-8.27, 0.96, 28.35], [-9.94, 1.92, 29.99], [-9.93, 3.82, 7.01], [-11.58, -0.96, 8.67], [-9.93, 3.82, 10.32], [-11.58, -0.96, 13.6], [-9.93, -1.91, 15.26], [-11.58, -0.96, 16.92], [-9.93, -1.91, 20.16], [-11.58, -0.96, 21.82], [-9.93, -1.91, 23.48], [-11.59, -0.95, 26.69], [-9.93, -1.91, 28.34], [-11.58, -0.95, 29.99], [-4.96, 0.96, 7.01], [-6.62, 1.91, 8.67], [-4.96, 0.95, 10.32], [-6.62, 1.91, 13.6], [-4.96, 0.96, 15.26], [-6.62, 1.91, 16.92], [-4.96, 0.96, 20.16], [-6.62, 1.91, 21.82], [-4.96, 0.96, 23.48], [-6.62, 1.92, 26.7], [-4.97, 0.96, 28.35], [-6.62, 1.91, 29.99], [-6.62, 3.82, 7.01], [-8.27, -0.96, 8.67], [-6.62, 3.82, 10.32], [-8.27, -0.96, 13.6], [-6.62, 3.82, 15.26], [-8.27, -0.96, 16.92], [-6.62, 3.82, 20.16], [-8.27, -0.96, 21.82], [-6.62, 3.82, 23.48], [-8.27, -0.95, 26.69], [-6.62, 3.83, 28.35], [-8.28, -0.95, 29.99], [-1.65, 0.96, 7.01], [-3.31, 1.91, 8.67], [-1.65, 0.95, 10.32], [-3.31, 1.91, 13.6], [-1.66, 0.96, 15.26], [-3.31, 1.91, 16.92], [-1.66, 0.96, 20.16], [-3.31, 1.91, 21.82], [-1.66, 0.96, 23.48], [-3.31, 1.91, 26.7], [-1.65, 0.96, 28.35], [-3.31, 1.92, 29.99], [-3.31, 3.82, 7.01], [-4.96, 4.78, 8.67], [-3.31, 3.82, 10.32], [-4.96, 4.78, 13.6], [-3.31, 3.82, 15.26], [-4.96, 4.78, 16.92], [-3.31, 3.82, 20.16], [-4.96, 4.78, 21.82], [-3.31, 3.82, 23.48], [-4.97, -0.95, 26.69], [-3.31, 3.83, 28.35], [-4.96, -0.95, 30.0], [-13.24, -1.91, 7.01], [-14.89, -0.96, 8.67], [-13.24, -1.91, 10.32], [0.0, 1.91, 13.6], [-13.24, -1.91, 15.26], [0.0, 1.91, 16.92], [-13.24, -1.91, 20.16], [0.0, 1.91, 21.82], [-13.24, -1.91, 23.48], [-0.0, 1.92, 26.7], [-13.24, -1.91, 28.35], [-14.89, -0.96, 29.99], [-14.89, 0.96, 7.01], [-1.65, 4.78, 8.67], [-14.89, 0.95, 10.32], [-1.66, 4.78, 13.6], [0.0, 3.82, 15.26], [-1.66, 4.78, 16.92], [0.0, 3.82, 20.16], [-1.66, 4.78, 21.82], [0.0, 3.82, 23.48], [-1.66, 4.78, 26.69], [-0.0, 3.83, 28.35], [-1.66, 4.78, 30.0], [-6.31, 0.47, 50.59], [-6.31, 3.34, 50.49], [-6.31, 0.47, 48.54], [-7.8, 1.9, 48.54], [-4.82, 1.9, 48.54], [-6.32, 3.34, 46.59], [-6.31, 0.47, 46.47], [-6.32, 3.33, 43.97], [-6.31, 0.47, 43.85], [-6.31, 3.33, 41.89], [-4.82, 1.9, 41.89], [-7.8, 1.9, 41.89], [-6.31, 0.47, 39.93], [-6.32, 3.33, 39.81], [-6.32, 0.47, 37.33], [-6.32, 3.34, 37.18], [-6.31, 0.47, 35.25], [-7.8, 1.9, 35.26], [-4.83, 1.9, 35.27], [-6.3, 3.34, 33.27], [-6.31, 0.46, 33.22], [-12.27, 0.47, 50.59], [-12.27, 3.34, 50.49], [-12.27, 0.47, 48.54], [-13.76, 1.9, 48.54], [-10.78, 1.9, 48.54], [-12.28, 3.34, 46.59], [-12.27, 0.47, 46.47], [-12.27, 3.33, 43.97], [-12.27, 0.47, 43.85], [-12.27, 3.33, 41.89], [-10.78, 1.9, 41.89], [-13.76, 1.9, 41.89], [-12.27, 0.47, 39.93], [-12.27, 3.33, 39.81], [-12.26, 0.47, 37.33], [-12.27, 3.34, 37.18], [-12.27, 0.47, 35.25], [-13.76, 1.9, 35.28], [-10.78, 1.9, 35.25], [-12.28, 3.33, 33.27], [-12.3, 0.47, 33.21], [-9.29, 3.33, 50.59], [-9.29, 0.47, 50.49], [-9.29, 3.33, 48.54], [-10.78, -0.97, 48.54], [-7.8, -0.96, 48.54], [-9.3, 0.47, 46.59], [-9.29, 3.34, 46.47], [-9.29, 0.47, 43.97], [-9.29, 3.34, 43.85], [-9.29, 0.47, 41.89], [-7.8, -0.96, 41.89], [-10.78, -0.97, 41.89], [-9.29, 3.34, 39.93], [-9.29, 0.47, 39.81], [-9.29, 3.34, 37.32], [-9.3, 0.47, 37.17], [-9.29, 3.33, 35.24], [-10.78, -0.97, 35.25], [-7.8, -0.97, 35.26], [-9.27, 0.47, 33.27], [-9.28, 3.33, 33.21], [-3.34, 3.33, 50.59], [-3.33, 0.47, 50.49], [-3.34, 3.33, 48.54], [-4.82, 4.77, 48.54], [-1.85, 4.77, 48.54], [-3.34, 0.47, 46.59], [-3.33, 3.34, 46.47], [-3.34, 0.47, 43.97], [-3.34, 3.34, 43.85], [-3.34, 0.47, 41.89], [-1.85, 4.77, 41.89], [-4.83, 4.77, 41.89], [-3.34, 3.34, 39.93], [-3.34, 0.47, 39.81], [-3.32, 3.33, 37.33], [-3.33, 0.47, 37.18], [-3.33, 3.33, 35.25], [-4.82, 4.77, 35.28], [-1.84, 4.77, 35.25], [-3.33, 0.45, 33.27], [-3.36, 3.35, 33.21], [-0.36, 0.47, 50.59], [-0.35, 3.34, 50.49], [-0.36, 0.47, 48.54], [-1.85, 1.9, 48.54], [-13.76, -0.96, 48.54], [-0.36, 3.34, 46.59], [-0.36, 0.47, 46.47], [-0.36, 3.33, 43.97], [-0.36, 0.47, 43.85], [-0.36, 3.33, 41.89], [-13.76, -0.96, 41.89], [-1.85, 1.9, 41.89], [-0.36, 0.47, 39.93], [-0.36, 3.33, 39.81], [-0.37, 0.47, 37.33], [-0.37, 3.34, 37.18], [-0.35, 0.47, 35.25], [-1.85, 1.9, 35.25], [-13.76, -0.96, 35.27], [-0.34, 3.34, 33.27], [-0.34, 0.46, 33.21]], "relaxed_positions_A": [[-11.58, 0.96, 7.01], [-13.24, 1.91, 8.67], [-11.58, 0.95, 10.32], [-13.24, 1.91, 13.6], [-11.58, 0.96, 15.26], [-13.24, 1.91, 16.92], [-11.58, 0.96, 20.16], [-13.24, 1.91, 21.82], [-11.58, 0.96, 23.48], [-13.24, 1.91, 26.74], [-11.59, 0.95, 28.39], [-13.24, 1.9, 30.05], [-8.27, 0.96, 7.01], [-9.93, 1.91, 8.67], [-8.27, 0.95, 10.32], [-9.93, 1.91, 13.6], [-8.27, 0.96, 15.26], [-9.93, 1.91, 16.92], [-8.27, 0.96, 20.16], [-9.93, 1.91, 21.82], [-8.27, 0.96, 23.48], [-9.93, 1.91, 26.73], [-8.28, 0.95, 28.39], [-9.94, 1.92, 30.05], [-9.93, 3.82, 7.01], [-11.58, -0.96, 8.67], [-9.93, 3.82, 10.32], [-11.58, -0.96, 13.6], [-9.93, -1.91, 15.26], [-11.58, -0.96, 16.92], [-9.93, -1.91, 20.16], [-11.58, -0.96, 21.82], [-9.93, -1.91, 23.48], [-11.59, -0.96, 26.73], [-9.93, -1.91, 28.39], [-11.58, -0.95, 30.05], [-4.96, 0.96, 7.01], [-6.62, 1.91, 8.67], [-4.96, 0.95, 10.32], [-6.62, 1.91, 13.6], [-4.96, 0.96, 15.26], [-6.62, 1.91, 16.92], [-4.96, 0.96, 20.16], [-6.62, 1.91, 21.82], [-4.96, 0.96, 23.48], [-6.62, 1.91, 26.74], [-4.97, 0.95, 28.39], [-6.62, 1.9, 30.05], [-6.62, 3.82, 7.01], [-8.27, -0.96, 8.67], [-6.62, 3.82, 10.32], [-8.27, -0.96, 13.6], [-6.62, 3.82, 15.26], [-8.27, -0.96, 16.92], [-6.62, 3.82, 20.16], [-8.27, -0.96, 21.82], [-6.62, 3.82, 23.48], [-8.28, -0.96, 26.74], [-6.62, 3.82, 28.39], [-8.28, -0.96, 30.05], [-1.65, 0.96, 7.01], [-3.31, 1.91, 8.67], [-1.65, 0.95, 10.32], [-3.31, 1.91, 13.6], [-1.66, 0.96, 15.26], [-3.31, 1.91, 16.92], [-1.66, 0.96, 20.16], [-3.31, 1.91, 21.82], [-1.66, 0.96, 23.48], [-3.31, 1.91, 26.73], [-1.66, 0.95, 28.39], [-3.31, 1.92, 30.05], [-3.31, 3.82, 7.01], [-4.96, 4.78, 8.67], [-3.31, 3.82, 10.32], [-4.96, 4.78, 13.6], [-3.31, 3.82, 15.26], [-4.96, 4.78, 16.92], [-3.31, 3.82, 20.16], [-4.96, 4.78, 21.82], [-3.31, 3.82, 23.48], [-4.97, -0.96, 26.74], [-3.31, 3.82, 28.39], [-4.96, -0.95, 30.05], [-13.24, -1.91, 7.01], [-14.89, -0.96, 8.67], [-13.24, -1.91, 10.32], [0.0, 1.91, 13.6], [-13.24, -1.91, 15.26], [0.0, 1.91, 16.92], [-13.24, -1.91, 20.16], [0.0, 1.91, 21.82], [-13.24, -1.91, 23.48], [0.0, 1.91, 26.74], [-13.24, -1.91, 28.39], [-14.89, -0.97, 30.05], [-14.89, 0.96, 7.01], [-1.65, 4.78, 8.67], [-14.89, 0.95, 10.32], [-1.66, 4.78, 13.6], [0.0, 3.82, 15.26], [-1.66, 4.78, 16.92], [0.0, 3.82, 20.16], [-1.66, 4.78, 21.82], [0.0, 3.82, 23.48], [-1.66, 4.78, 26.73], [-0.0, 3.82, 28.39], [-1.66, 4.78, 30.05], [-6.31, 0.47, 50.56], [-6.31, 3.34, 50.47], [-6.31, 0.47, 48.52], [-7.8, 1.9, 48.52], [-4.82, 1.9, 48.52], [-6.32, 3.34, 46.57], [-6.31, 0.47, 46.44], [-6.31, 3.34, 43.94], [-6.31, 0.47, 43.82], [-6.31, 3.34, 41.86], [-4.82, 1.9, 41.86], [-7.8, 1.9, 41.86], [-6.31, 0.47, 39.91], [-6.31, 3.34, 39.79], [-6.32, 0.48, 37.28], [-6.31, 3.34, 37.16], [-6.31, 0.47, 35.21], [-7.8, 1.9, 35.21], [-4.82, 1.91, 35.21], [-6.31, 3.35, 33.26], [-6.31, 0.46, 33.16], [-12.27, 0.47, 50.56], [-12.27, 3.34, 50.47], [-12.27, 0.47, 48.52], [-13.76, 1.9, 48.52], [-10.78, 1.9, 48.52], [-12.27, 3.34, 46.57], [-12.27, 0.47, 46.44], [-12.27, 3.34, 43.94], [-12.27, 0.47, 43.82], [-12.27, 3.34, 41.86], [-10.78, 1.9, 41.86], [-13.76, 1.9, 41.86], [-12.27, 0.47, 39.91], [-12.27, 3.34, 39.79], [-12.27, 0.47, 37.28], [-12.27, 3.34, 37.16], [-12.27, 0.47, 35.21], [-13.76, 1.9, 35.22], [-10.78, 1.91, 35.21], [-12.27, 3.34, 33.26], [-12.28, 0.48, 33.16], [-9.29, 3.34, 50.56], [-9.29, 0.47, 50.47], [-9.29, 3.34, 48.52], [-10.78, -0.96, 48.52], [-7.8, -0.96, 48.52], [-9.3, 0.47, 46.57], [-9.29, 3.34, 46.44], [-9.29, 0.47, 43.94], [-9.29, 3.34, 43.82], [-9.29, 0.47, 41.86], [-7.8, -0.96, 41.86], [-10.78, -0.96, 41.86], [-9.29, 3.34, 39.91], [-9.29, 0.47, 39.79], [-9.29, 3.34, 37.28], [-9.29, 0.47, 37.16], [-9.29, 3.34, 35.2], [-10.78, -0.96, 35.21], [-7.8, -0.96, 35.21], [-9.29, 0.47, 33.26], [-9.29, 3.34, 33.16], [-3.33, 3.34, 50.56], [-3.33, 0.47, 50.47], [-3.33, 3.34, 48.52], [-4.82, 4.77, 48.52], [-1.84, 4.77, 48.52], [-3.34, 0.47, 46.57], [-3.33, 3.34, 46.44], [-3.33, 0.47, 43.94], [-3.33, 3.34, 43.82], [-3.33, 0.47, 41.86], [-1.84, 4.77, 41.86], [-4.82, 4.77, 41.86], [-3.33, 3.34, 39.91], [-3.33, 0.47, 39.79], [-3.33, 3.33, 37.28], [-3.33, 0.47, 37.16], [-3.33, 3.34, 35.21], [-4.82, 4.77, 35.22], [-1.84, 4.77, 35.21], [-3.34, 0.46, 33.26], [-3.34, 3.35, 33.16], [-0.36, 0.47, 50.56], [-0.35, 3.34, 50.47], [-0.35, 0.47, 48.52], [-1.84, 1.9, 48.52], [-13.76, -0.96, 48.52], [-0.36, 3.34, 46.57], [-0.35, 0.47, 46.44], [-0.36, 3.34, 43.94], [-0.35, 0.47, 43.82], [-0.36, 3.34, 41.86], [-13.76, -0.96, 41.86], [-1.84, 1.9, 41.86], [-0.36, 0.47, 39.91], [-0.36, 3.34, 39.79], [-0.36, 0.48, 37.28], [-0.36, 3.34, 37.16], [-0.36, 0.47, 35.21], [-1.84, 1.9, 35.2], [-13.76, -0.96, 35.21], [-0.35, 3.35, 33.26], [-0.35, 0.46, 33.16]], "largest_force_eV_per_A": 0.051}, "run_times": ["structure search with the learned potential PET-MAD and D3 (213 atoms): 375 s on 16 vCPUs (AMD EPYC).", "r²SCAN+rVV10 potentials and edges of a bulk crystal in our DFT code, 2 runs (6 to 7 atoms): 5 s each on 16 vCPUs (AMD EPYC).", "HSE06 band edges of a bulk crystal in our DFT code, 2 runs (6 to 7 atoms): 8 to 9 s each on 16 vCPUs (AMD EPYC, Intel Xeon).", "r²SCAN+rVV10 relaxation of a slab in our DFT code, 3 runs (105 to 213 atoms): 121 to 1,768 s each on 16 vCPUs (AMD EPYC).", "r²SCAN+rVV10 single point of a slab in our DFT code, 3 runs (105 to 213 atoms): 83 to 808 s each on 16 vCPUs (AMD EPYC, Intel Xeon)."]}